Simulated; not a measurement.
{"formula": "Fr2AuBr7", "space_group": "I4/mmm", "property": "effective masses", "method": {"name": "r²SCAN+rVV10 without spin–orbit coupling or phonons, as the bare bands' conductivity masses, averaged over each edge's carriers at 300 K", "program": "The DFT code and BoltzTraP2 26.3.1", "known_error": "We have no test on the edges of a gap that may lie between d levels, whose masses depend strongly on the functional."}, "notes": ["A carrier's mass is the harmonic mean over directions.", "The distance to the next band is the least at one k-point, among the states within 0.1 eV of the edge.", "Spin–orbit coupling on its heavy atoms can change the masses markedly.", "Values are capped at 50 mₑ. A heavier mass is only rough, and the interpolation's noise can make it far too light.", "Coordinates of k are in the reciprocal axes of the conventional cell.", "The remaining notes are on the crystal's structure and ground state.", "Nearly all the compounds of Fr from which the hull is built are copies of like elements' compounds, so a missing competing phase is likelier than usual.", "In our tests on compounds of Rh, Ir, Pd, Pt or Au with oxygen or a halogen, the gap in r²SCAN+rVV10 was typically 30 to 50% narrower than HSE06's, which may itself be too wide.", "With spin–orbit coupling a gap in r²SCAN+rVV10 is usually too narrow, so it needn't be nearer the real one than the gap without."], "caution": "Some of these results are doubtful; see the notes after them.", "values": {"electron_mass_mₑ": 0.38, "electron_masses_by_direction_mₑ": {"in the ab plane": 0.26, "along c": "over 50"}, "electron_density_of_states_mass_mₑ": 1.5, "effective_density_of_conduction_states_at_300_K_per_cm3": 4.6e+19, "conduction_bottom_at": "zone-boundary point k = (0.5, 0.5, 0)", "distance_to_the_next_conduction_band_eV": 0.72, "hole_mass_mₑ": 0.95, "hole_masses_by_direction_mₑ": {"in the ab plane": 0.87, "along c": 1.1}, "hole_density_of_states_mass_mₑ": 8.7, "effective_density_of_valence_states_at_300_K_per_cm3": 6.4e+20, "valence_top_at": "near k = (0.5, 0.5, 0.41)", "distance_to_the_next_valence_band_eV": 0.0}, "structure": {"cell": {"a": 8.018, "c": 11.298}, "sites": [["Fr", "4d", 0, 0.5, 0.25], ["Au", "2a", 0, 0, 0], ["Br", "2b", 0, 0, 0.5], ["Br", "4e", 0, 0, 0.2738], ["Br", "8h", 0.2172, 0.2172, 0]], "relaxed_in": "r²SCAN+rVV10", "starting_structure": "a guess, made by putting other elements into another crystal's structure, with its cell estimated from like compounds, by learned potentials and a fit to DFT's volumes"}, "ground_state": {"method": "r²SCAN+rVV10", "program": "dft", "energy_above_hull_meV_per_atom": 0, "magnetic_order": "none"}, "notes_on_the_results": {"notes": ["The conduction band comes within 0.02 eV of its bottom at a point near k = (0.5, 0.5, 0.41) too.", "Electrons, whose edge lies at the zone-boundary point k = (0.5, 0.5, 0): 0.26 mₑ in the ab plane and 8400 along c, with a harmonic mean of 0.38. Their band comes within 0.02 eV of that edge at a point near k = (0.5, 0.5, 0.41), where the gap counts as direct. Their density-of-states mass, with all bands and valleys, is 1.49 mₑ. At the edge's own wavevector, the next band lies 0.83 eV higher. Among the states within 0.1 eV of the edge, that vertical distance falls to about 0.72 eV.", "HSE06 puts the valence top near k = (0.55, 0.09, 0), so the holes' masses may differ from these."]}, "run_times": {"this_property": ["r²SCAN+rVV10 single point with band energies, 2 runs (10 atoms, 3×3×3 k-mesh): 15 s (bands at 1 k-point) and 17 s (bands at 18 k-points) on 4 vCPUs (Intel Xeon).", "r²SCAN+rVV10 single point with band energies, 5 runs (10 atoms, 3×3×3 k-mesh): from 11 s (bands at 116 k-points) to 49 s (bands at 320 k-points) on 16 vCPUs, summing to 2.8 min.", "BoltzTraP2, band interpolation and Boltzmann transport (10 atoms, 7 bands, 601 irreducible k-points): 10 s on 4 vCPUs (AMD EPYC).", "Together these used 47 vCPU-minutes."]}}